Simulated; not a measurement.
{"series": "Grain boundaries in TaN (WC type): twins by 180° on planes through [1-100]", "what_changes": "twice the plane's angle to (0001)", "about": "These values are gathered from the members' own records, and the series may have further members that aren't given here. A pair of members is compared in the methods that have both. The methods disagree on it if two put it in opposite orders, each by more than any stated margin, and it's otherwise too close to tell if one is within that margin. Signs are counted likewise. A percentage is null where the mean size is within the margin. Agreement between methods doesn't show that they're right.", "quantities": [{"quantity": "the boundary's energy, in J/m²"}, {"quantity": "the work of separation, in J/m²"}, {"quantity": "the excess volume, in Å³/Å²", "methods_and_checks": [{"for": ["28°, (11-28) twin boundary", "31°, (11-27) twin boundary", "36°, (11-26) twin boundary", "43°, (11-25) twin boundary", "52°, (11-24) twin boundary", "66°, (11-23) twin boundary", "76°, (22-45) twin boundary", "89°, (11-22) twin boundary", "99°, (33-65) twin boundary", "105°, (22-43) twin boundary", "112°, (33-64) twin boundary", "151°, (22-41) twin boundary", "166°, (44-81) twin boundary", "180°, (11-20) twin boundary"], "about": "DFT at 0 K in the DFT code, on the lowest form that a search with potentials found, but for any that was set aside. r²SCAN relaxed it, and PBEsol and RPBE are single points, scaled to their own bulk volumes. The boundary has the crystal's own composition. The parted faces keep the boundary's repeat, with no larger reconstruction, and may keep part of the boundary. A larger repeat or a further search may find a weaker cut. Our energies of conducting compounds' boundaries have no lab check, as we found no usable measurement."}, {"for": ["59°, (22-47) twin boundary", "126°, (11-21) twin boundary", "138°, (44-83) twin boundary", "143°, (33-62) twin boundary", "161°, (33-61) twin boundary"], "about": "DFT at 0 K in the DFT code, on the lowest form that a search with potentials found, but for any that was set aside. r²SCAN relaxed it, and PBEsol and RPBE are single points, scaled to their own bulk volumes. The boundary has the crystal's own composition. The parted faces keep the boundary's repeat, or a small multiple of it, with no larger reconstruction, and may keep part of the boundary. A larger repeat or a further search may find a weaker cut. Our energies of conducting compounds' boundaries have no lab check, as we found no usable measurement."}], "members": [{"member": "28°, (11-28) twin boundary", "r²SCAN": 0.35}, {"member": "31°, (11-27) twin boundary", "r²SCAN": 0.38}, {"member": "36°, (11-26) twin boundary", "r²SCAN": 0.42}, {"member": "43°, (11-25) twin boundary", "r²SCAN": 0.39}, {"member": "52°, (11-24) twin boundary", "r²SCAN": 0.3}, {"member": "59°, (22-47) twin boundary", "note": "Few or none of the search's random starts led straight to this form, so a lower one may well exist.", "r²SCAN": 0.73}, {"member": "66°, (11-23) twin boundary", "r²SCAN": 0.75}, {"member": "76°, (22-45) twin boundary", "note": "Few or none of the search's random starts led straight to this form, so a lower one may well exist. ", "r²SCAN": 0.98}, {"member": "89°, (11-22) twin boundary", "r²SCAN": 0.91}, {"member": "99°, (33-65) twin boundary", "note": "Few or none of the search's random starts led straight to this form, so a lower one may well exist. ", "r²SCAN": 0.81}, {"member": "105°, (22-43) twin boundary", "r²SCAN": 0.8}, {"member": "112°, (33-64) twin boundary", "note": "Few or none of the search's random starts led straight to this form, so a lower one may well exist. ", "r²SCAN": 1.04}, {"member": "126°, (11-21) twin boundary", "r²SCAN": 0.28}, {"member": "138°, (44-83) twin boundary", "note": "Few or none of the search's random starts led straight to this form, so a lower one may well exist.", "r²SCAN": 0.6}, {"member": "143°, (33-62) twin boundary", "r²SCAN": 0.61}, {"member": "151°, (22-41) twin boundary", "r²SCAN": 0.35}, {"member": "161°, (33-61) twin boundary", "r²SCAN": 0.58}, {"member": "166°, (44-81) twin boundary", "note": "Few or none of the search's random starts led straight to this form, so a lower one may well exist.", "r²SCAN": 0.48}, {"member": "180°, (11-20) twin boundary", "r²SCAN": 0.11}]}]}